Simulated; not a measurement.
{"property": "nucleation of a metal on a surface: a small cluster, flat against heaped", "metal": "W", "atoms": 3, "substrate": "bare cubic TaN(100), distorted", "series": ["W clusters on bare cubic TaN(100), distorted, by the number of atoms", "Clusters of 3 atoms on bare cubic TaN(100), distorted, by the metal", "Clusters of 3 W atoms, by the substrate"], "slab": "The slab was cut from the bulk crystal, with 3 atomic layers. The lowest is held at the bulk's places. Its cell has 96 atoms. Real cubic TaN has vacancies. This perfect, thin slab distorts, which in r²SCAN+rVV10 lifts one top N in four and lowers the energy by about 0.17 eV for each top Ta. That pattern is this cell's, not a measured one, and another functional or an adsorbate can change it. ", "method": "Plane-wave PAW DFT, with a dipole correction, a 3×3 k-mesh and 0.15 eV of Gaussian smearing, from which the energies are extrapolated to none. PBEsol (cutoff 510 eV) chose the structures. r²SCAN+rVV10 (510 eV) and RPBE (510 eV) relaxed those again wherever they give a value, with no wider search. All are on r²SCAN+rVV10's lattice. In the DFT code each final energy had a search for lower electronic states with collinear spins, which doesn't try every magnetic order. There is no spin–orbit, zero-point or thermal term, and no vibrations were calculated. The free atom is in each method's lowest state, which needn't be the real atom's.", "search": "The learned potentials PET-MAD-S v1.6.0 and PET-OMat-S v1.0.0 (with D3) and a third one relaxed 370 random, grown and altered starts, and any that split or came within 4.3 Å of its periodic image was dropped. PBEsol at 450 eV on a 2×2 k-mesh shifted off Γ began to relax 12 of their low structures, and went on with 5, of which 2 had the full settings. A potential also chose some of the relaxations' steps, but every structure here ends on DFT's own forces (at most 0.06 eV/Å, or 0.08 in the other relaxed methods).", "definitions": "A cluster is heaped if an atom sits on top of others, or stands over 1.2 Å above one and clearly further from the slab, so an upright one counts. Any other is called flat, and can be tilted, puckered or even three-dimensional. Either may be a saddle. One under which a bond of the slab has parted counts apart, as reacted. Reactions, alloying and defects weren't searched for. But for their difference, the energies are of the lower of flat and heaped, and a positive binding is a gain.", "known_errors": "This method missed our own marks against measurements. In r²SCAN+rVV10, dimers' binding on metals had a median error of 47% (0.09 eV; always guessing the measured median gives 34%), too strong in 6 of 14, with the right sign in 10 of 11 changes over 0.1 eV. Lone atoms' binding, nearly all on metals, had a median error of 26% (0.53 eV; always guessing the measured median gives 15%), too strong in 21 of 26, with the right sign in 48 of 62 changes over 0.1 eV. Whether the flat cluster of six is the lower gave the observed wetting in 50 of 59 pairs, and wrongly said 'wets' in 9 and 'does not wet' in 0, while guessing that metals alone are wetted gets 50. No nitride, silica or passivated face was among these. A search of twice the effort from another seed, on 25 random pairs of this sort, ended over 0.1 eV lower for 8 of 129 structures and as much higher for 1 (by at most 1.2 eV, or 11% of that one's binding against free atoms). It found 6 forms that the first hadn't, and missed 3. With a denser mesh (and a metal one layer thicker) or a wider sheet, the binding per atom of 12 clusters of four against free atoms moved by at most 0.09 eV (2%). Heaped less flat moved by at most 0.11 eV (10% of its mean size), but for one case whose new search missed the lowest heap, by 2.0 eV.", "doubts": ["Some of these results are doubtful; see the notes after them."], "energies_eV": {"binding per atom, against lone adatoms": {"PBEsol": 1.41, "r²SCAN+rVV10": 1.34, "RPBE": 1.26}, "binding of the last atom, against a lone adatom": {"PBEsol": 2.08, "r²SCAN+rVV10": 2.07, "RPBE": 1.92}, "energy per atom over the bulk metal": {"PBEsol": 2.66, "r²SCAN+rVV10": 2.81, "RPBE": 2.67}, "binding per atom, against free atoms": {"PBEsol": 6.48, "r²SCAN+rVV10": 5.55, "RPBE": 4.99}}, "agreement_on_the_sign": {"binding per atom, against lone adatoms": "all 3 methods agree"}, "forms_not_found": {"heaped": "The potentials' search gave no heaped structure, so DFT tried none."}, "reacted_over_the_lowest_intact_in_PBEsol_eV": -0.63, "structures_in_PBEsol": {"surface_cell_ang": [[12.41, 0.0], [0.0, 12.41]], "flat": {"shape": "planar", "raised_atoms": 0, "distances_between_neighbours_ang": [2.46, 2.46], "each_atom's_nearest_in_the_slab_ang": ["N 1.99", "N 1.95", "N 2.00"], "heights_over_the_clean_slab's_highest_atom_but_H_ang": [1.56, 1.52, 1.56], "largest_move_of_a_slab_atom_but_H_ang": 0.39, "bader_charge_e": 0.17, "atoms'_Hirshfeld_moments_muB": [0.0, 0.0, 0.0], "moment_of_the_cell_muB": 0.0, "work_function_eV": 3.67, "binding_within_the_cluster_lifted_off_and_frozen_eV": 7.81, "binding_of_that_frozen_cluster_to_the_slab_eV": 11.64, "distance_to_its_periodic_image_ang": 10.0, "atoms_from_its_middle_ang": ["W 0.91 1.70 0.01", "W 0.77 -0.75 -0.03", "W -1.68 -0.95 0.02"], "nearest_slab_atoms_ang": ["N 0.99 -0.99 -1.95", "N 0.95 2.13 -1.93", "N -2.14 -0.95 -1.93", "Ta -0.81 0.80 -1.80", "Ta -0.68 -2.67 -1.75", "Ta 2.70 0.66 -1.79", "Ta 2.61 3.65 -1.86", "Ta -3.68 -2.58 -1.87", "Ta 2.62 -2.61 -1.90", "Ta -0.66 3.77 -1.90", "Ta -3.75 0.66 -1.93"]}, "reacted": {"shape": "planar", "distances_between_neighbours_ang": [2.41, 2.56], "each_atom's_nearest_in_the_slab_ang": ["N 1.99", "N 1.96", "N 1.91"], "heights_over_the_clean_slab's_highest_atom_but_H_ang": [1.57, 1.53, 1.55], "slab_bonds_parted": {"N–Ta": 3}, "largest_move_of_a_slab_atom_but_H_ang": 1.78, "bader_charge_e": 0.27, "atoms'_Hirshfeld_moments_muB": [0.0, 0.0, 0.0], "moment_of_the_cell_muB": 0.0, "work_function_eV": 3.75, "distance_to_its_periodic_image_ang": 9.9, "atoms_from_its_middle_ang": ["W 0.79 1.66 0.02", "W 0.88 -0.75 -0.02", "W -1.67 -0.90 0.00"], "nearest_slab_atoms_ang": ["N -3.55 -1.03 -0.37", "N 0.96 -1.03 -1.96", "N 0.88 2.13 -1.91", "Ta -0.86 0.65 -1.85", "Ta -0.74 -2.57 -1.83", "Ta 2.59 0.65 -1.76", "Ta -3.78 0.44 -1.78", "Ta -3.71 -2.49 -1.75", "Ta 2.55 -2.67 -1.91", "Ta -0.79 3.69 -1.91", "Ta 2.51 3.67 -1.87"]}}, "lone_adatom": {"binding_against_the_free_atom_eV": {"PBEsol": 5.08, "r²SCAN+rVV10": 4.2, "RPBE": 3.73}, "in_PBEsol": {"each_atom's_nearest_in_the_slab_ang": ["N 1.94"], "heights_over_the_clean_slab's_highest_atom_but_H_ang": [1.44], "largest_move_of_a_slab_atom_but_H_ang": 0.29, "bader_charge_e": -0.1, "atoms'_Hirshfeld_moments_muB": [0.0], "moment_of_the_cell_muB": 0.0, "work_function_eV": 3.37}}, "free_atom's_unpaired_electrons": {"PBEsol": 6.0, "r²SCAN+rVV10": 6.0, "RPBE": 6.0}, "bulk_metal_cohesive_energy_eV": {"PBEsol": 9.14, "r²SCAN+rVV10": 8.35, "RPBE": 7.66}, "clean_slab_in_PBEsol": {"work_function_eV": 3.39}, "other_runs": "Those of the lone adatom, the clean slab and the other references are in this pair's record of two atoms, and each smaller cluster's in its own.", "notes_on_the_results": {"doubts": ["With 1, 2 and 3 W a reacted structure lies lower in PBEsol, so the intact ones that the energies use are only metastable.", "The program questioned the state or energy of the flat cluster in r²SCAN+rVV10 (unconfirmed_state).", "The clean slab is magnetic in r²SCAN+rVV10, which may be an artefact, and the energies there include whatever of that magnetism the metal quenches."]}, "run_times": ["relaxations with a learned potential, and not DFT, 3 runs (99 atoms): 1 to 19 s each on one shared H100.", "search for a cluster's structures on the learned potential PET-MAD-S v1.6.0 (99 atoms): 721 s on 8 vCPUs (AMD EPYC).", "search for a cluster's structures on the learned potential PET-OMat-S v1.0.0 (99 atoms): 565 s on 8 vCPUs (AMD EPYC).", "PBEsol points of a first look at a cluster, in the DFT code, 4 runs (99 atoms): 225 to 259 s each on 16 vCPUs (AMD EPYC).", "PBEsol points of a first look at a cluster (first steps chosen on PET-OMat-S v1.0.0, corrected to them), in the DFT code, 5 runs (99 atoms): 255 to 353 s each on 16 vCPUs (AMD EPYC).", "PBEsol points of a first look at a cluster (first steps chosen on PET-MAD-S v1.6.0, corrected to them), in the DFT code, 3 runs (99 atoms): 249 to 309 s each on 16 vCPUs (AMD EPYC).", "PBEsol points that relax a cluster, in the DFT code, 2 runs (99 atoms): 257 to 335 s each on 8 vCPUs (AMD EPYC).", "PBEsol points that relax a cluster (first steps chosen on PET-MAD-S v1.6.0, corrected to them), in the DFT code, 2 runs (99 atoms): 300 to 406 s each on 8 vCPUs (AMD EPYC).", "PBEsol points that relax a cluster (first steps chosen on PET-OMat-S v1.0.0, corrected to them), in the DFT code (99 atoms): 288 s on 8 vCPUs (AMD EPYC).", "PBEsol points that relax a cluster, with the search for lower states, in the DFT code (99 atoms): 684 s on 32 vCPUs (AMD EPYC).", "PBEsol points that relax a cluster, with the search for lower states (first steps chosen on PET-MAD-S v1.6.0, corrected to them), in the DFT code (99 atoms): 638 s on 32 vCPUs (AMD EPYC).", "r²SCAN+rVV10 points that relax a cluster, with the search for lower states, in the DFT code (99 atoms): 7,068 s on 32 vCPUs (AMD EPYC).", "RPBE points that relax a cluster, with the search for lower states, in the DFT code (99 atoms): 1,903 s on 32 vCPUs (AMD EPYC).", "PBEsol single points of a cluster lifted off its slab, with the search for lower states, in the DFT code (3 atoms): 34 s on 8 vCPUs (AMD EPYC)."]}